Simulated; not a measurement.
{"formula": "Sc2IrPt3Ge4", "space_group": "P-4m2", "property": "plasma frequency and Fermi velocity", "method": {"name": "r²SCAN", "program": "The DFT code and BoltzTraP2 26.3.1", "known_error": "In our tests on 28 metals, its plasma frequencies missed the measured ones by 13% in the median and were mostly too high, most of all in the magnets Fe and FeSn, at 1.7 and 2.6 times the measured."}, "notes": ["BoltzTraP2 interpolated the bands from 300 irreducible k-points. The sums over the Fermi surface are at 300 K, without spin–orbit coupling. The plasma frequency is Drude's, unscreened. All electrons are taken to have one mean free path λ, which isn't calculated. Correlations that make electrons heavier are left out."], "structure": {"cell": {"a": 3.977, "c": 10.92}, "sites": [["Sc", "2g", 0, 0.5, 0.2279], ["Pt", "1a", 0, 0, 0], ["Pt", "2g", 0, 0.5, 0.6446], ["Ir", "1b", 0.5, 0.5, 0], ["Ge", "1c", 0.5, 0.5, 0.5], ["Ge", "1d", 0, 0, 0.5], ["Ge", "2g", 0, 0.5, 0.8625]], "relaxed_in": "r²SCAN", "starting_structure": "a guess, made by putting other elements into a known structure and scaling its cell"}, "values": {"plasma_frequency_eV": 4.12, "rms_fermi_velocity_1e5_m_per_s": 4.62, "resistivity_times_mean_free_path_1e-16_ohm_m2": 14.4, "lowest_plasma_frequency_eV": 4.01, "highest_plasma_frequency_eV": 4.34, "resistivity_times_mean_free_path_along_best_axis_1e-16_ohm_m2": 12.8, "resistivity_times_mean_free_path_along_worst_axis_1e-16_ohm_m2": 15.4}, "ground_state": {"method": "r²SCAN", "program": "dft", "energy_above_hull_meV_per_atom": 109, "magnetic_order": "none"}, "notes_on_the_results": {"notes": ["The plasma frequency is 4.01 eV in the ab plane and 4.34 along c, with a root mean square of 4.12. On their own k-mesh, these sums have 0.53 states per eV and atom at the Fermi level.", "The resistivity times λ is 15.4 × 10⁻¹⁶ Ω m² in the ab plane and 12.8 along c, with a harmonic mean of 14.4."]}, "run_times": {"this_property": ["r²SCAN single point with band energies (10 atoms, 256 k-points, bands at 56 k-points): 29 s on 4 vCPUs (AMD EPYC).", "r²SCAN single point with band energies, 4 runs (10 atoms, 256 k-points): from 12 s (bands at 126 k-points) to 33 s (bands at 320 k-points) on 16 vCPUs (AMD EPYC), summing to 95 s.", "BoltzTraP2, band interpolation and Boltzmann transport, 3 runs (10 atoms, 4 bands): from 3 s (56 irreducible k-points) to 4 s (300 irreducible k-points) on 4 vCPUs (AMD EPYC), summing to 11 s.", "Together these used 28 vCPU-minutes."]}}